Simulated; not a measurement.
{"property": "energy of slip along a plane", "host": "Si", "host_structure": "diamond-cubic", "slip": "slip by 1/6[1 1 -2] on (1 1 1), in the glide set", "condition": "2×10²⁰ free holes per cm³", "series": ["The slip by 1/6[1 1 -2] on (1 1 1), in the glide set in diamond-cubic Si, by free carriers"], "definition": "It's the generalised stacking-fault energy: the excess over the perfect crystal, for each unit of area, as the crystal above a plane slips on that below. Its highest value is the unstable fault energy, and isn't a dislocation's Peierls barrier. On the straight path the atoms and the cell relax only along the normal. No atom relaxes along the vector, and the plane keeps its smallest cell, so a lower route may exist. The carriers have a uniform background of opposite charge in place of dopants, in the neutral crystal's lattice. The smearing weakens their binding, and a deep level can draw only on the carriers of this short cell.", "method": "r²SCAN, with plane waves and PAW, in a leaning periodic cell of 14 atoms with no vacuum, and one slip plane in its 22 Å. The learned potential PET-MAD mapped 99 shifts, up to 0.8 Å to either side of the straight path, in the unstrained neutral crystal. It found no route over 4% lower, and r²SCAN's top fell by under 2% when it was shaken and freed sideways. The plane waves faded out smoothly about a cutoff of 300 eV, with Gaussian smearing of 0.1 eV, and energies are taken to zero width. It was relaxed on 10×10×1 (generalised) k-points, and its energy is on 21×21×2 (generalised). The DFT code's search for lower electronic states ran on each final structure, and included magnetic ones. HSE06, PBEsol and LDA repeated the highest points and the end as single points on r²SCAN's structures, at 300, 300 and 300 eV. The structures were scaled by 0.998 for PBEsol and 0.992 for LDA, which brings the pure host to that functional's own volume. HSE06 took the coarser mesh, and its energies add r²SCAN's change from that to the finer one. There is no spin–orbit coupling, and no vibration or temperature. Neighbours are listed out to 2.88 Å, or to 1.22 times the nearest one's distance if that is more.", "known_errors": "The energy of slip hasn't been checked against measurements. Cells half as long again moved six curves' tops by 0.3% on average. A search on a wider grid, with about four times the points, found no lower unbroken path for any of 20 curves drawn at random. The effect of strain or of carriers hasn't been checked against measurements.", "geometry_r2SCAN": {"vector_in_the_printed_cells_ang": [1.925, 1.111, 0.0], "its_length_ang": 2.223, "gap_between_the_atomic_planes_ang": 0.786}, "straight_path": {"highest_energy_mJ_per_m2": {"r2SCAN": 1853, "HSE06": 1916, "PBEsol": 1709, "LDA": 1735}, "agreement": "The methods agree on the sign. They span 207, or 11% of their mean size.", "its_share_of_the_vector": 0.5, "steepest_slope_r2SCAN_GPa": 27.32, "curve_r2SCAN": {"share_of_the_vector": [0.1, 0.2, 0.3, 0.4, 0.5, 0.6, 0.7, 0.8, 0.9, 1.0], "energy_mJ_per_m2": [288, 867, 1394, 1733, 1853, 1742, 1415, 900, 329, 50.5], "restoring_stress_GPa": [22.32, 26.55, 19.8, 10.76, 0.1, -10.04, -19.3, -26.17, -22.01, 0.0], "expansion_along_the_normal_ang": [0.04, 0.12, 0.18, 0.23, 0.25, 0.24, 0.2, 0.14, 0.08, 0.05], "shortest_distance_across_the_plane_ang": ["Si–Si 2.28", "Si–Si 2.25", "Si–Si 2.23", "Si–Si 2.23", "Si–Si 2.23", "Si–Si 2.23", "Si–Si 2.24", "Si–Si 2.25", "Si–Si 2.29", "Si–Si 2.36"]}, "at_the_highest_point_r2SCAN": {"on_the_coarser_mesh_mJ_per_m2": 1849, "nearest_inequivalent_atoms": [{"element": "Si", "height_ang": -3.67, "neighbours_ang": "4 Si at 2.355"}, {"element": "Si", "height_ang": -2.89, "neighbours_ang": "1 Si at 2.329, 3 Si at 2.354"}, {"element": "Si", "height_ang": -0.56, "neighbours_ang": "2 Si at 2.231, 1 Si at 2.329"}], "cell_ang": [[3.85, 0.0, 0.0], [1.925, 3.334, 0.0], [-0.962, 1.667, 22.256]], "atoms_ang": ["Si 1.925 1.111 0.246", "Si 1.925 1.111 2.603", "Si 3.850 2.223 3.385", "Si 3.850 2.223 5.744", "Si 1.925 3.334 6.519", "Si 1.925 3.334 8.848", "Si 2.887 1.667 9.977", "Si 2.887 1.667 12.305", "Si 0.962 2.778 13.081", "Si 0.962 2.778 15.439", "Si 2.887 3.890 16.221", "Si 2.887 3.890 18.579", "Si 2.887 1.667 19.361", "Si 2.887 1.667 21.719"]}}, "energy_at_the_straight_path's_end_mJ_per_m2": {"r2SCAN": 50.5, "HSE06": 48.2, "PBEsol": 30.7, "LDA": 32.2}, "perfect_crystal_r2SCAN": {"space_group": "Fd-3m (227)", "unstrained_cell_to_which_the_indices_refer": {"a_ang": 5.444, "b_ang": 5.444, "c_ang": 5.444, "alpha": 90.0, "beta": 90.0, "gamma": 90.0}, "bulk_modulus_at_fixed_shape_and_sites_GPa": 97, "unstrained_gap_eV": 0.77, "atoms": [{"element": "Si", "neighbours_ang": "4 Si at 2.358", "bader_charge_e": 0.0}]}, "run_times": ["r²SCAN relaxation of the perfect crystal, in the DFT code (2 atoms): 6 s on 8 vCPUs (AMD EPYC).", "a search of paths of slip on the learned potential PET-MAD (8 atoms): 19 s on 16 vCPUs (AMD EPYC).", "r²SCAN single points of the perfect crystal, in the DFT code (14 atoms): 36 s on 8 vCPUs (AMD EPYC).", "r²SCAN relaxations and single points along a slip, in the DFT code, 2 runs (14 atoms): 64 to 206 s each on 16 vCPUs (AMD EPYC).", "HSE06 single points on r²SCAN's structures, in the DFT code (14 atoms): 14 s on one H200.", "PBEsol search for the perfect crystal's volume, in the DFT code (2 atoms): 4 s on 8 vCPUs (AMD EPYC).", "PBEsol single points on r²SCAN's structures, in the DFT code (14 atoms): 23 s on 16 vCPUs (AMD EPYC).", "LDA search for the perfect crystal's volume, in the DFT code (2 atoms): 4 s on 8 vCPUs (AMD EPYC).", "LDA single points on r²SCAN's structures, in the DFT code (14 atoms): 23 s on 16 vCPUs (AMD EPYC)."]}